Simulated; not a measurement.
{"material": "P6₃/mmc Sr(0001) on I-42m Cu₂CdSiTe₄(110)", "family": "metals on semiconductors and insulators", "design": {"substrate": "Cu2CdSiTe4", "film": "Sr", "fit": 1}, "method": "One abrupt interface between two stoichiometric slabs in vacuum, at 0 K, with the film strained to the substrate. Indices are on the axes of each space group's standard setting. Each crystal was relaxed beforehand in r²SCAN+rVV10 in VASP. The learned potential PET-MAD ranked its faces and endings, and with D3 chose the arrangement, and but for magnetic metals and some other magnets set the film's thinning and inner displacements and each slab's far face, which DFT holds as they are. r²SCAN+rVV10 in our DFT code (PAW, 480 eV, dipole correction) relaxed up to 6 Å on each side of the interface, and the same atoms of each slab alone, for up to three pairs of endings. The values are those of the pair with the highest work of separation less the cost of its two cuts, which is the potential's less what the bare slabs gain in DFT. Band edges are those of the unstrained bulk crystals in HSE06, plus any spin–orbit shift from r²SCAN in VASP, lined up by the atoms' potentials in each slab's middle, and followed to the interface along any field there.", "check_against_measurements": {"summary": "The barriers were compared with published measurements on 249 pairs, whatever face was measured and with a pair's two barriers related by its measured gap, and were 0.45 eV off for electrons and 0.53 for holes (root mean square), with the largest misses on wide gaps. Their differences between two substrates under one metal beat predicting none, though for electrons only narrowly without the gaps of over 5 eV, but those between two metals on one substrate didn't: they were 0.44 eV off against 0.38, though 70% of those measured at 0.2 eV or more had the right sign. The works were compared with those of 62 pairs, mostly from liquid drops on ceramics or glass and then raised by 28% (the median by which the solid metals' calculated surface energies exceed their liquids' measured surface tensions), and were 0.76 J/m² too high on average, most of all on nitrides, SiC and diamond, and their differences were worse than predicting none (1.04 against 0.54 J/m²). The dipole is unchecked. Where two metals' barriers were calculated to differ by 0.65 eV or more, the measured difference was typically a third of that, so a ranking of metals is the calculation's, and may not hold in real contacts. The 25 electron barriers that were calculated at 0.6 eV or less, with 1.5 eV or more for holes, were 0.5 eV too low on average. About a fifth of the library was added after this comparison: most of its magnets, ordered alloys and semimetals, every crystal of over 24 atoms, and those with Pr, Nd or a noble gas. Eleven electron barriers with those metals, seven of them Cr's, were then 0.77 eV off, or 0.43 without Cr on BN, which was 2.2 eV too low. Three more were stopped unfinished.", "properties": {"electron barrier": {"bar": "missed, with an error in a change of substrate of 0.63 eV, against a bar of 0.40 and 1.31 for predicting no change", "least_change_taken_as_resolved": "0.65 eV"}, "hole barrier": {"bar": "missed, with an error in a change of substrate of 0.80 eV, against a bar of 0.40 and 1.71 for predicting no change", "least_change_taken_as_resolved": "0.8 eV"}}, "failed": {"a barrier's change between two metals on one substrate": "an error of 0.44 eV, against a bar of 0.40 and 0.38 for predicting no change", "work of separation": "an error in a change of 1.04 J/m², against a bar of 0.45 and 0.54 for predicting no change"}}, "known_limit": "Against measurements of liquid metals on crystals with a gap, this method's works of separation did worse than predicting no change. They are those of ideal, clean faces, and can be many times the measured ones, above all on diamond, SiC and nitrides. Our DFT code often warns that a k-mesh, which is shifted off Γ, lacks the crystal's symmetry. For 107 bulk crystals with that warning, the HSE06 gaps were within 0.1 eV of VASP's. Its effect on the slabs is untested.", "warnings": ["Nothing tests how far the two crystals would react in time, or whether this interface could be grown. Other faces, endings or oxygen contents can give very different values."], "caution": "Some of these results are doubtful; see the notes after them.", "substrate": {"formula": "Cu2CdSiTe4", "space_group": "I-42m", "lattice_lengths_A": [6.119, 6.119, 11.788], "face": "(110)", "cells_in_the_ending": 1, "outer_planes_before_relaxing": "CuTe, CdSiTe₂ at 2.2 Å (the cut goes through a plane of Cu₂Te₂, and leaves it partly filled, with CuTe)", "on_the_relaxed_bare_face": "each element's outermost atom lies at a depth of 0.0 Å for Te, 2.0 Å for Cu, 2.0 Å for Si and 2.6 Å for Cd", "hse06_gap_eV": 1.14, "r2scan_rvv10_gap_without_spin_orbit_coupling_eV": 0.75, "spin_orbit_coupling_included": true, "bare_ionisation_energy_eV": 5.58, "bare_electron_affinity_eV": 4.44}, "film": {"formula": "Sr", "space_group": "P6_3/mmc", "lattice_lengths_A": [4.275, 4.275, 7.102], "face": "(0001)", "cells_in_the_ending": 1, "outer_planes_before_relaxing": "Sr, Sr at 3.6 Å", "note": "The lattice lengths are the unstrained crystal's, and the bare levels the strained film's.", "bare_work_function_eV": 2.87}, "fit": "10 cells of Sr(0001) on 3 of Cu₂CdSiTe₄(110), with [1-100] along [1-11], in 153.0 Å² and 184 atoms; the film is strained by +0.1% and −3.5% in the plane and +0.3% along its normal", "values": {"electron_barrier_eV": 0.49, "hole_barrier_eV": 0.65, "work_of_separation_J_per_m2": 1.67, "shortest_distance_across_A": 2.96, "interface_dipole_eV": -2.06}, "standard_errors": {}, "definitions": {"electron_barrier_eV": "The substrate's conduction edge less the Fermi level.", "hole_barrier_eV": "The Fermi level less the substrate's valence edge.", "work_of_separation_J_per_m2": "The energy to part the interface into two relaxed slabs, with the film still strained.", "shortest_distance_across_A": "The shortest distance between an atom of the substrate and one of the film.", "interface_dipole_eV": "How far joining raises the film's levels against the substrate's, from where a common vacuum level puts them."}, "search": ["the learned potential PET-MAD, with D3's dispersion, relaxed 32 placings, and has a work of separation of 1.45 J/m² for this one", "Cu₂CdSiTe₄ ends, before relaxing and in one cell of its face, in CuTe, CdSiTe₂ at 2.2 Å (the cut goes through a plane of Cu₂Te₂, and leaves it partly filled, with CuTe)", "Sr ends, before relaxing and in one cell of its face, in Sr, Sr at 3.6 Å"], "other_endings": [], "bonding": "shortest distance across 2.96 Å (Sr–Cu, the film's atom first); contacts within 1.17 times their covalent radii and 0.7 Å of both atoms' shortest: Sr–Cu 6.5 per nm² at 2.96–3.28 Å, Sr–Te 13.7 per nm² at 3.06–3.85 Å, Sr–Si 1.3 per nm² at 3.20–3.40 Å, Sr–Cd 5.2 per nm² at 3.29–3.68 Å", "structure": {"cell_A": [[7.312, 0.0, 0.0], [0.74, 20.928, 0.0], [0.0, 0.0, 51.2]], "symbols": "Cu Te Cd Si Te Te Te Cu Cu Te Cd Si Te Te Te Cu Cu Te Cd Si Te Te Te Cu Cu Te Cd Si Te Te Te Cu Cu Te Cd Si Te Te Te Cu Cu Te Cd Si Te Te Te Cu Cu Te Cd Si Te Te Te Cu Cu Te Cd Si Te Te Te Cu Cu Te Cd Si Te Te Te Cu Cu Te Cd Si Te Te Te Cu Cu Te Cd Si Te Te Te Cu Cu Te Cd Si Te Te Te Cu Cu Te Cd Si Te Te Te Cu Cu Te Cd Si Te Te Te Cu Cu Te Cd Si Te Te Te Cu Cu Te Cd Si Te Te Te Cu Cu Te Cd Si Te Te Te Cu Cu Te Cd Si Te Te Te Cu Sr Sr Sr Sr Sr Sr Sr Sr Sr Sr Sr Sr Sr Sr Sr Sr Sr Sr Sr Sr Sr Sr Sr Sr Sr Sr Sr Sr Sr Sr Sr Sr Sr Sr Sr Sr Sr Sr Sr Sr", "substrate_atoms": 144, "positions_from_the_learned_potential_A": [[4.3, 0.52, 7.51], [6.52, 0.99, 6.7], [3.1, 3.41, 9.52], [7.3, 0.01, 8.81], [2.47, 0.71, 9.1], [5.47, 4.47, 8.64], [6.12, 0.95, 10.9], [6.07, 3.55, 10.97], [4.52, 20.91, 11.18], [1.24, 4.43, 11.32], [7.31, 0.0, 13.28], [2.56, 3.49, 13.28], [5.02, 4.15, 13.28], [2.67, 0.94, 13.28], [1.28, 4.43, 15.26], [3.66, 0.0, 15.44], [6.22, 3.49, 15.44], [6.03, 0.94, 15.62], [2.56, 3.49, 17.6], [7.31, 0.0, 17.6], [2.46, 0.66, 17.6], [5.23, 4.43, 17.6], [6.03, 0.94, 19.59], [6.22, 3.49, 19.77], [3.66, 0.0, 19.77], [1.28, 4.43, 19.94], [7.31, 0.0, 21.93], [2.56, 3.49, 21.93], [5.02, 4.15, 21.93], [2.67, 0.94, 21.93], [1.28, 4.43, 23.92], [3.66, 0.0, 24.09], [6.22, 3.49, 24.09], [6.03, 0.94, 24.27], [2.56, 3.49, 26.26], [7.31, 0.0, 26.26], [2.46, 0.66, 26.26], [5.23, 4.43, 26.26], [6.07, 0.9, 28.3], [6.18, 3.44, 28.45], [3.61, 0.13, 28.5], [1.23, 4.42, 28.63], [7.1, 0.24, 30.95], [2.55, 3.61, 30.63], [4.95, 4.47, 30.47], [2.71, 1.01, 30.84], [1.58, 4.64, 32.87], [5.76, 2.3, 31.56], [2.11, 7.5, 7.51], [4.33, 7.97, 6.7], [0.91, 10.38, 9.52], [5.11, 6.98, 8.81], [0.28, 7.69, 9.1], [3.28, 11.44, 8.64], [3.93, 7.93, 10.9], [3.88, 10.53, 10.97], [1.59, 6.96, 11.18], [6.37, 11.4, 11.32], [5.12, 6.98, 13.28], [7.68, 10.46, 13.28], [2.83, 11.12, 13.28], [0.48, 7.92, 13.28], [6.4, 11.41, 15.26], [1.47, 6.98, 15.44], [4.03, 10.46, 15.44], [3.84, 7.92, 15.62], [7.68, 10.46, 17.6], [5.12, 6.98, 17.6], [7.58, 7.64, 17.6], [3.04, 11.41, 17.6], [3.84, 7.92, 19.59], [4.03, 10.46, 19.77], [1.47, 6.98, 19.77], [6.4, 11.41, 19.94], [5.12, 6.98, 21.93], [7.68, 10.46, 21.93], [2.83, 11.12, 21.93], [0.48, 7.92, 21.93], [6.4, 11.41, 23.92], [1.47, 6.98, 24.09], [4.03, 10.46, 24.09], [3.84, 7.92, 24.27], [7.68, 10.46, 26.26], [5.12, 6.98, 26.26], [7.58, 7.64, 26.26], [3.04, 11.41, 26.26], [3.82, 7.89, 28.26], [4.01, 10.43, 28.43], [1.44, 6.96, 28.45], [6.37, 11.4, 28.47], [4.86, 7.93, 30.93], [0.47, 10.48, 30.35], [2.86, 11.32, 30.6], [0.56, 7.97, 30.71], [6.38, 11.61, 32.16], [4.18, 10.04, 32.51], [7.23, 14.47, 7.51], [2.14, 14.94, 6.7], [6.03, 17.36, 9.52], [2.92, 13.96, 8.81], [5.4, 14.66, 9.1], [1.09, 18.42, 8.64], [1.74, 14.9, 10.9], [1.69, 17.5, 10.97], [6.71, 13.93, 11.18], [4.18, 18.38, 11.32], [2.93, 13.95, 13.28], [5.49, 17.44, 13.28], [7.95, 18.1, 13.28], [5.6, 14.9, 13.28], [4.21, 18.38, 15.26], [6.59, 13.95, 15.44], [1.84, 17.44, 15.44], [1.65, 14.89, 15.62], [5.49, 17.44, 17.6], [2.93, 13.95, 17.6], [5.39, 14.61, 17.6], [0.85, 18.38, 17.6], [1.65, 14.89, 19.59], [1.84, 17.44, 19.77], [6.59, 13.95, 19.77], [4.21, 18.38, 19.94], [2.93, 13.95, 21.93], [5.49, 17.44, 21.93], [7.95, 18.1, 21.93], [5.6, 14.9, 21.93], [4.21, 18.38, 23.92], [6.59, 13.95, 24.09], [1.84, 17.44, 24.09], [1.65, 14.89, 24.27], [5.49, 17.44, 26.26], [2.93, 13.95, 26.26], [5.39, 14.61, 26.26], [0.85, 18.38, 26.26], [1.69, 14.87, 28.28], [1.87, 17.42, 28.41], [6.65, 13.93, 28.35], [4.17, 18.5, 28.58], [2.57, 14.2, 31.0], [5.45, 17.4, 30.45], [7.92, 18.24, 30.53], [5.39, 14.88, 30.36], [4.58, 17.96, 32.86], [2.12, 16.56, 31.79], [2.66, 0.5, 44.5], [1.49, 2.67, 41.05], [2.51, 0.46, 37.48], [0.9, 1.72, 33.78], [2.81, 4.69, 44.5], [1.64, 6.85, 41.05], [2.69, 4.67, 37.08], [2.63, 7.59, 33.37], [6.39, 2.59, 44.5], [5.22, 4.76, 41.05], [6.21, 2.51, 37.48], [5.19, 4.46, 33.72], [2.96, 8.87, 44.5], [1.79, 11.04, 41.05], [3.16, 8.94, 37.16], [1.79, 11.57, 33.93], [6.54, 6.78, 44.5], [5.37, 8.95, 41.05], [6.53, 6.68, 37.45], [6.36, 8.47, 33.83], [3.11, 13.06, 44.5], [1.94, 15.23, 41.05], [3.09, 13.14, 37.82], [3.42, 15.27, 34.26], [6.69, 10.96, 44.5], [5.52, 13.13, 41.05], [7.01, 10.76, 37.93], [5.29, 11.85, 35.05], [3.25, 17.24, 44.5], [2.09, 19.41, 41.05], [3.2, 17.31, 37.67], [1.39, 18.69, 33.85], [6.84, 15.15, 44.5], [5.67, 17.32, 41.05], [6.87, 15.11, 37.25], [7.1, 15.05, 32.98], [6.98, 19.34, 44.5], [5.08, 0.58, 41.05], [6.87, 19.34, 37.48], [4.6, 0.16, 33.53]], "relaxed_positions_A": [[4.3, 0.52, 7.51], [6.52, 0.99, 6.7], [3.1, 3.41, 9.52], [7.3, 0.01, 8.81], [2.47, 0.71, 9.1], [5.47, 4.47, 8.64], [6.12, 0.95, 10.9], [6.07, 3.55, 10.97], [4.52, 20.91, 11.18], [1.24, 4.43, 11.32], [7.31, 0.0, 13.28], [2.56, 3.49, 13.28], [5.02, 4.15, 13.28], [2.67, 0.94, 13.28], [1.28, 4.43, 15.26], [3.66, 0.0, 15.44], [6.22, 3.49, 15.44], [6.03, 0.94, 15.62], [2.56, 3.49, 17.6], [7.31, 0.0, 17.6], [2.46, 0.66, 17.6], [5.23, 4.43, 17.6], [6.03, 0.94, 19.59], [6.22, 3.49, 19.77], [3.66, 0.0, 19.77], [1.28, 4.43, 19.94], [7.31, 0.0, 21.93], [2.56, 3.49, 21.93], [5.02, 4.15, 21.93], [2.67, 0.94, 21.93], [1.28, 4.43, 23.92], [3.66, 0.0, 24.09], [6.22, 3.49, 24.09], [6.03, 0.94, 24.27], [2.56, 3.49, 26.26], [7.31, 0.0, 26.26], [2.46, 0.66, 26.26], [5.23, 4.43, 26.26], [6.06, 0.93, 28.26], [6.35, 3.46, 28.37], [3.63, 0.08, 28.48], [1.42, 4.35, 28.7], [6.93, 0.17, 30.94], [2.71, 3.74, 30.88], [5.18, 4.45, 30.43], [2.91, 1.03, 30.85], [0.34, 5.28, 34.79], [5.36, 2.12, 31.53], [2.11, 7.5, 7.51], [4.33, 7.97, 6.7], [0.91, 10.38, 9.52], [5.11, 6.98, 8.81], [0.28, 7.69, 9.1], [3.28, 11.44, 8.64], [3.93, 7.93, 10.9], [3.88, 10.53, 10.97], [1.59, 6.96, 11.18], [6.37, 11.4, 11.32], [5.12, 6.98, 13.28], [7.68, 10.46, 13.28], [2.83, 11.12, 13.28], [0.48, 7.92, 13.28], [6.4, 11.41, 15.26], [1.47, 6.98, 15.44], [4.03, 10.46, 15.44], [3.84, 7.92, 15.62], [7.68, 10.46, 17.6], [5.12, 6.98, 17.6], [7.58, 7.64, 17.6], [3.04, 11.41, 17.6], [3.84, 7.92, 19.59], [4.03, 10.46, 19.77], [1.47, 6.98, 19.77], [6.4, 11.41, 19.94], [5.12, 6.98, 21.93], [7.68, 10.46, 21.93], [2.83, 11.12, 21.93], [0.48, 7.92, 21.93], [6.4, 11.41, 23.92], [1.47, 6.98, 24.09], [4.03, 10.46, 24.09], [3.84, 7.92, 24.27], [7.68, 10.46, 26.26], [5.12, 6.98, 26.26], [7.58, 7.64, 26.26], [3.04, 11.41, 26.26], [3.82, 7.87, 28.25], [4.04, 10.4, 28.37], [1.44, 6.88, 28.42], [6.37, 11.4, 28.47], [4.67, 7.65, 31.01], [0.43, 10.37, 30.34], [2.83, 11.15, 30.52], [0.4, 7.86, 30.63], [6.23, 11.4, 32.1], [4.0, 9.91, 32.55], [7.23, 14.47, 7.51], [2.14, 14.94, 6.7], [6.03, 17.36, 9.52], [2.92, 13.96, 8.81], [5.4, 14.66, 9.1], [1.09, 18.42, 8.64], [1.74, 14.9, 10.9], [1.69, 17.5, 10.97], [6.71, 13.93, 11.18], [4.18, 18.38, 11.32], [2.93, 13.95, 13.28], [5.49, 17.44, 13.28], [7.95, 18.1, 13.28], [5.6, 14.9, 13.28], [4.21, 18.38, 15.26], [6.59, 13.95, 15.44], [1.84, 17.44, 15.44], [1.65, 14.89, 15.62], [5.49, 17.44, 17.6], [2.93, 13.95, 17.6], [5.39, 14.61, 17.6], [0.85, 18.38, 17.6], [1.65, 14.89, 19.59], [1.84, 17.44, 19.77], [6.59, 13.95, 19.77], [4.21, 18.38, 19.94], [2.93, 13.95, 21.93], [5.49, 17.44, 21.93], [7.95, 18.1, 21.93], [5.6, 14.9, 21.93], [4.21, 18.38, 23.92], [6.59, 13.95, 24.09], [1.84, 17.44, 24.09], [1.65, 14.89, 24.27], [5.49, 17.44, 26.26], [2.93, 13.95, 26.26], [5.39, 14.61, 26.26], [0.85, 18.38, 26.26], [1.71, 14.8, 28.32], [1.92, 17.34, 28.33], [6.61, 13.96, 28.41], [4.19, 18.46, 28.58], [2.46, 14.05, 31.18], [5.49, 17.43, 30.52], [7.97, 18.18, 30.4], [5.36, 14.9, 30.47], [4.98, 18.07, 33.04], [2.21, 16.6, 31.72], [2.69, 0.58, 44.46], [1.52, 2.75, 41.01], [2.47, 0.6, 37.34], [0.83, 2.47, 33.14], [2.84, 4.76, 44.46], [1.67, 6.93, 41.01], [2.62, 4.79, 37.28], [2.34, 7.53, 33.36], [6.42, 2.67, 44.46], [5.25, 4.84, 41.01], [6.22, 2.66, 37.21], [4.6, 4.41, 33.63], [2.99, 8.95, 44.46], [1.82, 11.12, 41.01], [3.09, 8.99, 37.18], [1.69, 11.56, 33.77], [6.57, 6.86, 44.46], [5.4, 9.03, 41.01], [6.44, 6.77, 37.52], [6.09, 8.3, 33.91], [3.14, 13.14, 44.46], [1.97, 15.3, 41.01], [3.0, 13.24, 37.74], [3.46, 15.43, 34.21], [6.72, 11.04, 44.46], [5.55, 13.21, 41.01], [6.95, 10.82, 37.87], [5.18, 11.81, 34.95], [3.29, 17.32, 44.46], [2.12, 19.49, 41.01], [3.12, 17.44, 37.59], [1.7, 19.05, 33.51], [6.87, 15.23, 44.46], [5.7, 17.4, 41.01], [6.77, 15.11, 37.29], [7.19, 15.31, 33.06], [7.02, 19.41, 44.46], [5.11, 0.65, 41.01], [6.83, 19.37, 37.34], [4.62, 0.29, 33.78]], "largest_force_eV_per_A": 0.046}, "notes_on_the_results": {"warnings": ["Cu₂CdSiTe₄'s bare levels, and so the dipole, are those of its partly filled plane, and may be far from a real surface's. So may the line-up, where the crystals hardly bond.", "The joined cell has rearranged, moving an atom of Te in Cu₂CdSiTe₄ by 2.5 Å and an atom of Sr in Sr by 2.7 Å, and another search could end elsewhere.", "The crystals have begun to react or mix, and the values include that. These atoms have lost at least half of their shortest bonds to their own crystal, and are bonded to the other: 2 Te of Cu₂CdSiTe₄ (from Cu to Sr) and 1 Cu of Cu₂CdSiTe₄ (from Te to Sr).", "Alone, the slab of Cu₂CdSiTe₄ has rearranged, moving an atom of Cu by 2.4 Å. Its bare levels are that slab's, and the work is measured against it.", "In the joined cell, through much of the slab of Sr, some distances between neighbours have changed by about 0.3 Å beyond any strain, so it may no longer have the structure that is named."]}, "run_times": ["structure search with the learned potential PET-MAD and D3 (184 atoms): 851 s on 16 vCPUs (AMD EPYC).", "r²SCAN+rVV10 potentials and edges of a bulk crystal in our DFT code (8 atoms): 8 s on 16 vCPUs (AMD EPYC).", "HSE06 band edges of a bulk crystal in our DFT code (8 atoms): 15 s on 16 vCPUs (AMD EPYC).", "r²SCAN+rVV10 relaxation of a slab in our DFT code, 2 runs (144 to 184 atoms): 534 to 2,787 s each on 16 vCPUs (Intel Xeon).", "r²SCAN+rVV10 single point of a slab in our DFT code (184 atoms): 361 s on 60 vCPUs (Intel Xeon).", "r²SCAN+rVV10 single point of a slab in our DFT code (144 atoms): 367 s on 16 vCPUs (Intel Xeon).", "r²SCAN+rVV10 relaxation of a slab in our DFT code (40 atoms): 102 s on 16 vCPUs (Intel Xeon).", "r²SCAN+rVV10 single point of a slab in our DFT code (40 atoms): 170 s on 16 vCPUs (Intel Xeon)."]}